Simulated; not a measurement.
{"formula": "TiCu7Al5", "space_group": "Imm2", "property": "plasma frequency and Fermi velocity", "method": {"name": "r²SCAN", "program": "The DFT code and BoltzTraP2 26.3.1", "known_error": "In our tests on 28 metals, its plasma frequencies missed the measured ones by 13% in the median and were mostly too high, most of all in the magnets Fe and FeSn, at 1.7 and 2.6 times the measured."}, "notes": ["BoltzTraP2 interpolated the bands from 530 irreducible k-points. The sums over the Fermi surface are at 300 K, without spin–orbit coupling. The plasma frequency is Drude's, unscreened. All electrons are taken to have one mean free path λ, which isn't calculated. Correlations that make electrons heavier are left out."], "structure": {"cell": {"a": 4.876, "b": 8.389, "c": 8.428}, "sites": [["Ti", "2a", 0, 0, 0], ["Cu", "2b", 0, 0.5, 0.2976], ["Cu", "4d", 0, 0.2726, 0.5002], ["Cu", "8e", 0.2493, 0.2526, 0.7532], ["Al", "2a", 0, 0, 0.3465], ["Al", "2a", 0, 0, 0.6658], ["Al", "2b", 0, 0.5, 0.687], ["Al", "4d", 0, 0.34, 0.0069]], "relaxed_in": "r²SCAN", "starting_structure": "a guess, made by putting other elements into another crystal's structure, and relaxing or resizing it with learned potentials"}, "values": {"plasma_frequency_eV": 4.22, "rms_fermi_velocity_1e5_m_per_s": 5.36, "resistivity_times_mean_free_path_1e-16_ohm_m2": 15.8, "lowest_plasma_frequency_eV": 3.76, "highest_plasma_frequency_eV": 5.03, "resistivity_times_mean_free_path_along_best_axis_1e-16_ohm_m2": 11.3, "resistivity_times_mean_free_path_along_worst_axis_1e-16_ohm_m2": 19.9}, "ground_state": {"method": "r²SCAN", "program": "dft", "energy_above_hull_meV_per_atom": 33, "magnetic_order": "none"}, "notes_on_the_results": {"notes": ["The plasma frequency is 5.03 eV along a, 3.76 along c and 3.76 along b, with a root mean square of 4.22. On their own k-mesh, these sums have 0.32 states per eV and atom at the Fermi level.", "The resistivity times λ is 11.3 × 10⁻¹⁶ Ω m² along a, 19.5 along b and 19.9 along c, with a harmonic mean of 15.8."]}, "run_times": {"this_property": ["r²SCAN single point with band energies, 5 runs (13 atoms, 256 k-points): from 11 s (bands at 200 k-points) to 57 s (bands at 530 k-points) on 16 vCPUs, summing to 2.4 min.", "BoltzTraP2, band interpolation and Boltzmann transport, 3 runs (13 atoms, 6 bands): from 4 s (89 irreducible k-points) to 7 s (530 irreducible k-points) on 4 vCPUs (Intel Xeon), summing to 16 s.", "Together these used 39 vCPU-minutes."]}}